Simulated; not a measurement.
{"material": "F-43m GaP(110) on Fm-3m ThO₂(110)", "family": "junctions of semiconductors and insulators", "design": {"substrate": "ThO2", "film": "GaP", "fit": 1}, "method": "One abrupt interface between two stoichiometric slabs in vacuum, at 0 K, with the film strained to the substrate. Indices are on the axes of each space group's standard setting. Each crystal was relaxed beforehand in r²SCAN+rVV10 in VASP. The learned potential PET-MAD ranked its faces and endings, and with D3 chose the arrangement, and but for magnetic metals and some other magnets set the film's thinning and inner displacements and each slab's far face, which DFT holds as they are. r²SCAN+rVV10 in our DFT code (PAW, 480 eV, dipole correction) relaxed up to 6 Å on each side of the interface, and the same atoms of each slab alone, for up to three pairs of endings. The values are those of the pair with the highest work of separation less the cost of its two cuts, which is the potential's less what the bare slabs gain in DFT. Band edges are those of the unstrained bulk crystals in HSE06, plus any spin–orbit shift from r²SCAN in VASP, lined up by the atoms' potentials in each slab's middle, and followed to the interface along any field there.", "check_against_measurements": {"summary": "The valence offsets were compared with published measurements on 103 pairs, whatever face was measured, and the conduction offsets on 40, many of them derived from measured gaps. They were 0.91 and 0.93 eV off (root mean square). Half of the valence offsets were within 0.38 eV, but 19 missed by over 1 eV, and the worst by 3.9 eV. Sorted afterwards, those with a face that is said to be made neutral by a partly filled plane, or with a warning of a field, did no better than predicting no change, and those with a gap of over 6 eV were about 1.2 eV off. The work and the dipole are unchecked. About a fifth of the library was added after this comparison: most of its magnets, ordered alloys and semimetals, every crystal of over 24 atoms, and those with Pr, Nd or a noble gas.", "properties": {"valence offset": {"bar": "missed, with a mean error in a change of 0.92 eV, against a bar of 0.35 and 1.76 for predicting no change", "least_change_taken_as_resolved": "0.95 eV"}, "conduction offset": {"bar": "missed, with a mean error in a change of 0.70 eV, against a bar of 0.35 and 1.42 for predicting no change", "least_change_taken_as_resolved": "0.95 eV"}}}, "known_limit": "Our DFT code often warns that a k-mesh, which is shifted off Γ, lacks the crystal's symmetry. For 107 bulk crystals with that warning, the HSE06 gaps were within 0.1 eV of VASP's. Its effect on the slabs is untested.", "warnings": ["Nothing tests how far the two crystals would react in time, or whether this interface could be grown. Other faces, endings or oxygen contents can give very different values."], "substrate": {"formula": "ThO2", "space_group": "Fm-3m", "lattice_lengths_A": [5.59, 5.59, 5.59], "face": "(110)", "cells_in_the_ending": 1, "outer_planes_before_relaxing": "ThO₂, ThO₂ at 2.0 Å", "on_the_relaxed_bare_face": "each element's outermost atom lies at a depth of 0.0 Å for O and 0.1 Å for Th", "hse06_gap_eV": 6.03, "r2scan_rvv10_gap_without_spin_orbit_coupling_eV": 4.88, "spin_orbit_coupling_included": true, "bare_ionisation_energy_eV": 5.79, "bare_electron_affinity_eV": -0.24}, "film": {"formula": "GaP", "space_group": "F-43m", "lattice_lengths_A": [5.434, 5.434, 5.434], "face": "(110)", "cells_in_the_ending": 1, "outer_planes_before_relaxing": "GaP, GaP at 1.9 Å", "on_the_relaxed_bare_face": "each element's outermost atom lies at a depth of 0.0 Å for P and 0.6 Å for Ga", "note": "The lattice lengths are the unstrained crystal's, and the bare levels the strained film's.", "hse06_gap_eV": 2.21, "r2scan_rvv10_gap_without_spin_orbit_coupling_eV": 1.79, "spin_orbit_coupling_included": true, "bare_ionisation_energy_eV": 5.82, "bare_electron_affinity_eV": 3.61}, "fit": "1 cell of GaP(110) on 1 of ThO₂(110), with [1-10] along [1-10], in 22.1 Å² and 50 atoms; the film is strained by +2.9% and +2.9% in the plane and −1.2% along its normal", "values": {"valence_offset_eV": 2.91, "conduction_offset_eV": -0.91, "work_of_separation_J_per_m2": 1.46, "shortest_distance_across_A": 1.94, "interface_dipole_eV": 2.94, "alignment": "straddling (type I), with the lower conduction edge in GaP and the higher valence edge in GaP"}, "standard_errors": {}, "definitions": {"valence_offset_eV": "The film's valence edge less the substrate's.", "conduction_offset_eV": "The film's conduction edge less the substrate's.", "work_of_separation_J_per_m2": "The energy to part the interface into two relaxed slabs, with the film still strained.", "shortest_distance_across_A": "The shortest distance between an atom of the substrate and one of the film.", "interface_dipole_eV": "How far joining raises the film's levels against the substrate's, from where a common vacuum level puts them."}, "search": ["the learned potential PET-MAD, with D3's dispersion, relaxed 32 placings, and has a work of separation of 1.23 J/m² for this one", "ThO₂ ends, before relaxing and in one cell of its face, in ThO₂, ThO₂ at 2.0 Å", "GaP ends, before relaxing and in one cell of its face, in GaP, GaP at 1.9 Å"], "other_endings": [], "bonding": "shortest distance across 1.94 Å (Ga–O, the film's atom first); contacts within 1.17 times their covalent radii and 0.7 Å of both atoms' shortest: Ga–O 4.5 per nm² at 1.94 Å, P–Th 4.5 per nm² at 2.98 Å", "structure": {"cell_A": [[3.952, 0.0, 0.0], [0.0, 5.59, 0.0], [0.0, 0.0, 50.4]], "symbols": "Th O O Th O O Th O O Th O O Th O O Th O O Th O O Th O O Th O O Th O O Ga P Ga P Ga P Ga P Ga P Ga P Ga P Ga P Ga P Ga P", "substrate_atoms": 30, "positions_from_the_learned_potential_A": [[1.98, 2.79, 6.86], [0.0, 4.1, 6.76], [0.0, 1.47, 6.75], [0.0, 5.59, 8.53], [1.98, 1.41, 8.66], [1.98, 4.17, 8.66], [1.98, 2.79, 10.65], [3.95, 4.19, 10.63], [3.95, 1.4, 10.63], [0.0, 0.0, 12.6], [1.98, 1.4, 12.6], [1.98, 4.19, 12.6], [1.98, 2.79, 14.58], [0.0, 4.19, 14.58], [0.0, 1.4, 14.58], [0.0, 0.0, 16.55], [1.98, 1.4, 16.55], [1.98, 4.19, 16.55], [1.98, 2.79, 18.53], [0.0, 4.19, 18.53], [0.0, 1.4, 18.53], [0.0, 5.59, 20.48], [1.98, 1.39, 20.51], [1.98, 4.18, 20.5], [1.98, 2.83, 22.52], [3.95, 4.18, 22.41], [3.95, 1.4, 22.52], [3.95, 5.57, 24.35], [1.98, 1.45, 24.69], [1.97, 4.45, 24.11], [3.95, 5.23, 43.07], [1.97, 0.76, 43.65], [1.97, 2.05, 41.65], [3.95, 3.42, 41.59], [3.95, 4.86, 39.68], [1.97, 0.65, 39.71], [1.97, 2.05, 37.8], [3.94, 3.42, 37.8], [3.94, 4.84, 35.9], [1.97, 0.63, 35.9], [1.97, 2.05, 34.0], [3.94, 3.42, 34.0], [3.94, 4.84, 32.11], [1.97, 0.63, 32.11], [1.97, 2.04, 30.2], [3.95, 3.41, 30.24], [0.0, 4.84, 28.37], [1.98, 0.62, 28.28], [1.98, 2.23, 26.49], [0.0, 3.46, 26.49]], "relaxed_positions_A": [[1.98, 2.79, 6.86], [0.0, 4.1, 6.76], [0.0, 1.47, 6.75], [0.0, 5.59, 8.53], [1.98, 1.41, 8.66], [1.98, 4.17, 8.66], [1.98, 2.79, 10.65], [3.95, 4.19, 10.63], [3.95, 1.4, 10.63], [0.0, 0.0, 12.6], [1.98, 1.4, 12.6], [1.98, 4.19, 12.6], [1.98, 2.79, 14.58], [0.0, 4.19, 14.58], [0.0, 1.4, 14.58], [0.0, 0.0, 16.55], [1.98, 1.4, 16.55], [1.98, 4.19, 16.55], [1.98, 2.79, 18.53], [0.0, 4.19, 18.53], [0.0, 1.4, 18.53], [0.0, 5.59, 20.49], [1.98, 1.4, 20.51], [1.98, 4.19, 20.5], [1.98, 2.83, 22.51], [3.95, 4.17, 22.42], [3.95, 1.38, 22.52], [3.95, 5.55, 24.36], [1.98, 1.45, 24.69], [1.98, 4.44, 24.13], [3.95, 5.22, 43.07], [1.98, 0.76, 43.65], [1.98, 2.05, 41.66], [3.96, 3.41, 41.59], [3.96, 4.86, 39.68], [1.98, 0.65, 39.71], [1.98, 2.05, 37.81], [3.95, 3.42, 37.81], [3.95, 4.84, 35.91], [1.98, 0.62, 35.91], [1.98, 2.05, 34.01], [3.95, 3.42, 34.01], [3.95, 4.84, 32.11], [1.98, 0.62, 32.11], [1.98, 2.03, 30.19], [3.95, 3.4, 30.24], [-0.0, 4.83, 28.37], [1.97, 0.61, 28.26], [1.98, 2.23, 26.47], [-0.0, 3.46, 26.49]], "largest_force_eV_per_A": 0.024}, "run_times": ["structure search with the learned potential PET-MAD and D3 (50 atoms): 185 s on 16 vCPUs (AMD EPYC).", "r²SCAN+rVV10 potentials and edges of a bulk crystal in our DFT code, 2 runs (2 to 3 atoms): 3 to 4 s each on 16 vCPUs (AMD EPYC).", "HSE06 band edges of a bulk crystal in our DFT code, 2 runs (2 to 3 atoms): 6 to 8 s each on 16 vCPUs (AMD EPYC, Intel Xeon).", "r²SCAN+rVV10 relaxation of a slab in our DFT code, 3 runs (20 to 50 atoms): 14 to 86 s each on 16 vCPUs (AMD EPYC).", "r²SCAN+rVV10 single point of a slab in our DFT code, 3 runs (20 to 50 atoms): 11 to 43 s each on 16 vCPUs (AMD EPYC, Intel Xeon)."]}